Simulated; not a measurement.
{"material": "R3m MoS₂(0001) on P6₃/mmc Al₅C₃N(0001)", "family": "junctions of semiconductors and insulators", "design": {"substrate": "Al5C3N", "film": "MoS2 R3m", "fit": 1}, "method": "One abrupt interface between two stoichiometric slabs in vacuum, at 0 K, with the film strained to the substrate. Indices are on the axes of each space group's standard setting. Each crystal was relaxed beforehand in r²SCAN+rVV10 in VASP. The learned potential PET-MAD ranked its faces and endings, and with D3 chose the arrangement, and but for magnetic metals and some other magnets set the film's thinning and inner displacements and each slab's far face, which DFT holds as they are. r²SCAN+rVV10 in our DFT code (PAW, 480 eV, dipole correction) relaxed up to 6 Å on each side of the interface, and the same atoms of each slab alone, for up to three pairs of endings. The values are those of the pair with the highest work of separation less the cost of its two cuts, which is the potential's less what the bare slabs gain in DFT. Band edges are those of the unstrained bulk crystals in HSE06, plus any spin–orbit shift from r²SCAN in VASP, lined up by the atoms' potentials in each slab's middle, and followed to the interface along any field there.", "check_against_measurements": {"summary": "The valence offsets were compared with published measurements on 103 pairs, whatever face was measured, and the conduction offsets on 40, many of them derived from measured gaps. They were 0.91 and 0.93 eV off (root mean square). Half of the valence offsets were within 0.38 eV, but 19 missed by over 1 eV, and the worst by 3.9 eV. Sorted afterwards, those with a face that is said to be made neutral by a partly filled plane, or with a warning of a field, did no better than predicting no change, and those with a gap of over 6 eV were about 1.2 eV off. The work and the dipole are unchecked. About a fifth of the library was added after this comparison: most of its magnets, ordered alloys and semimetals, every crystal of over 24 atoms, and those with Pr, Nd or a noble gas.", "properties": {"valence offset": {"bar": "missed, with a mean error in a change of 0.92 eV, against a bar of 0.35 and 1.76 for predicting no change", "least_change_taken_as_resolved": "0.95 eV"}, "conduction offset": {"bar": "missed, with a mean error in a change of 0.70 eV, against a bar of 0.35 and 1.42 for predicting no change", "least_change_taken_as_resolved": "0.95 eV"}}}, "known_limit": "Our DFT code often warns that a k-mesh, which is shifted off Γ, lacks the crystal's symmetry. For 107 bulk crystals with that warning, the HSE06 gaps were within 0.1 eV of VASP's. Its effect on the slabs is untested.", "warnings": ["Nothing tests how far the two crystals would react in time, or whether this interface could be grown. Other faces, endings or oxygen contents can give very different values."], "caution": "Some of these results are doubtful; see the notes after them.", "substrate": {"formula": "Al5C3N", "space_group": "P6_3/mmc", "lattice_lengths_A": [3.322, 3.322, 20.757], "face": "(0001)", "cells_in_the_ending": 1, "outer_planes_before_relaxing": "AlC, Al at 2.2 Å", "on_the_relaxed_bare_face": "each element's outermost atom lies at a depth of 0.0 Å for Al, 0.2 Å for C and 8.4 Å for N", "hse06_gap_eV": 2.3, "r2scan_rvv10_gap_without_spin_orbit_coupling_eV": 1.8, "spin_orbit_coupling_included": false, "bare_ionisation_energy_eV": 4.83, "bare_electron_affinity_eV": 2.53}, "film": {"formula": "MoS2", "space_group": "R3m", "lattice_lengths_A": [3.178, 3.178, 18.608], "face": "(0001)", "cells_in_the_ending": 1, "outer_planes_before_relaxing": "S, Mo at 1.6 Å", "on_the_relaxed_bare_face": "each element's outermost atom lies at a depth of 0.0 Å for S and 1.5 Å for Mo", "note": "The lattice lengths are the unstrained crystal's, and the bare levels the strained film's.", "hse06_gap_eV": 1.41, "r2scan_rvv10_gap_without_spin_orbit_coupling_eV": 1.02, "spin_orbit_coupling_included": true, "bare_ionisation_energy_eV": 5.95, "bare_electron_affinity_eV": 4.54}, "fit": "1 cell of MoS₂(0001) on 1 of Al₅C₃N(0001), with [11-20] along [11-20], in 9.6 Å² and 30 atoms; the film is strained by +4.5% and +4.5% in the plane and −2.0% along its normal", "values": {"valence_offset_eV": -0.17, "conduction_offset_eV": -1.06, "work_of_separation_J_per_m2": 0.78, "shortest_distance_across_A": 2.59, "interface_dipole_eV": 0.95, "alignment": "staggered (type II), with the lower conduction edge in MoS₂ and the higher valence edge in Al₅C₃N"}, "standard_errors": {}, "definitions": {"valence_offset_eV": "The film's valence edge less the substrate's.", "conduction_offset_eV": "The film's conduction edge less the substrate's.", "work_of_separation_J_per_m2": "The energy to part the interface into two relaxed slabs, with the film still strained.", "shortest_distance_across_A": "The shortest distance between an atom of the substrate and one of the film.", "interface_dipole_eV": "How far joining raises the film's levels against the substrate's, from where a common vacuum level puts them."}, "search": ["the learned potential PET-MAD, with D3's dispersion, relaxed 32 placings of 2 pairs of endings, and has a work of separation of 0.77 J/m² for this one", "Al₅C₃N ends, before relaxing and in one cell of its face, in AlC, Al at 2.2 Å", "MoS₂ ends, before relaxing and in one cell of its face, in S, Mo at 1.6 Å"], "other_endings": ["in the same DFT with Al₅C₃N ending in AlN, AlC at 2.1 Å, which ranks 0.21 J/m² behind: valence offset −0.28 eV, conduction offset −1.17 eV, dipole +0.41 eV and work of separation 0.57 J/m², with a bare ionisation energy of 5.27 eV for Al₅C₃N and S–Al nearest across (its joined cell's furthest atom, of N, moved 0.07 Å; less sure, for a field in a slab, next to no gap in the joined cell and states deep in a bare slab's gap)"], "bonding": "shortest distance across 2.59 Å (S–Al, the film's atom first); contacts within 1.17 times their covalent radii and 0.7 Å of both atoms' shortest: S–Al 10.5 per nm² at 2.59 Å", "structure": {"cell_A": [[3.322, 0.0, 0.0], [-1.661, 2.877, 0.0], [0.0, 0.0, 56.0]], "symbols": "Al N Al C Al C Al C Al Al N Al C Al C Al C Al S Mo S S Mo S S Mo S S Mo S", "substrate_atoms": 18, "positions_from_the_learned_potential_A": [[1.66, 0.96, 6.78], [-1.66, 2.87, 6.64], [1.66, 2.87, 8.67], [1.66, 0.96, 8.99], [1.66, 0.96, 10.9], [0.0, 0.0, 11.89], [-0.0, 1.92, 12.88], [-0.0, 1.92, 14.8], [0.0, 0.0, 15.09], [-0.0, 1.92, 17.08], [0.0, 0.0, 17.08], [0.0, 0.0, 19.07], [-0.0, 1.92, 19.36], [-0.0, 1.92, 21.28], [1.66, 2.88, 22.25], [1.66, 0.96, 23.28], [1.66, 0.96, 25.2], [1.66, 2.87, 25.53], [1.66, 2.87, 49.36], [-0.0, 1.91, 47.85], [1.66, 2.87, 46.33], [-0.0, 1.9, 43.31], [1.66, 0.94, 41.8], [-0.0, 1.9, 40.28], [1.66, 0.94, 37.24], [1.66, 2.86, 35.72], [1.66, 0.94, 34.21], [-1.66, 2.88, 31.22], [0.0, 1.92, 29.7], [1.66, 2.87, 28.21]], "relaxed_positions_A": [[1.66, 0.96, 6.78], [-1.66, 2.87, 6.64], [1.66, 2.87, 8.67], [1.66, 0.96, 8.99], [1.66, 0.96, 10.9], [0.0, 0.0, 11.89], [0.0, 1.92, 12.88], [0.0, 1.92, 14.8], [0.0, 0.0, 15.09], [0.0, 1.92, 17.08], [0.0, 0.0, 17.08], [0.0, 0.0, 19.07], [0.0, 1.92, 19.36], [-0.0, 1.92, 21.28], [1.66, 2.88, 22.27], [1.66, 0.96, 23.28], [1.66, 0.96, 25.21], [1.65, 2.88, 25.56], [1.66, 2.88, 49.32], [-0.0, 1.92, 47.81], [1.66, 2.88, 46.29], [-0.0, 1.91, 43.28], [1.66, 0.95, 41.76], [-0.0, 1.91, 40.24], [1.66, 0.95, 37.2], [1.66, 2.87, 35.68], [1.66, 0.95, 34.17], [-1.66, 2.88, 31.15], [-0.0, 1.92, 29.65], [1.66, 2.88, 28.15]], "largest_force_eV_per_A": 0.014}, "notes_on_the_results": {"warnings": ["Alone, the slab of MoS₂ has states deep in its gap, as a face that isn't fully reconstructed does. Its bare levels, the dipole and the work may therefore be far from a real surface's, and so may the line-up where the crystals hardly bond.", "The joined cell has next to no gap in r²SCAN, so the offsets depend on how the states there are filled."]}, "run_times": ["structure search with the learned potential PET-MAD and D3 (30 atoms): 129 s on 16 vCPUs (AMD EPYC).", "r²SCAN+rVV10 potentials and edges of a bulk crystal in our DFT code, 2 runs (3 to 18 atoms): 9 to 10 s each on 16 vCPUs (AMD EPYC).", "HSE06 band edges of a bulk crystal in our DFT code, 2 runs (3 to 18 atoms): 8 to 17 s each on 16 vCPUs (AMD EPYC).", "r²SCAN+rVV10 relaxation of a slab in our DFT code, 5 runs (12 to 30 atoms): 17 to 121 s each on 16 vCPUs (AMD EPYC, Intel Xeon).", "r²SCAN+rVV10 single point of a slab in our DFT code, 5 runs (12 to 30 atoms): 6 to 48 s each on 16 vCPUs (AMD EPYC, Intel Xeon)."]}